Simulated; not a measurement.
{"material": "P-4m2 Ga₂AsP(100) [zincblende (110)] on Fm-3m CeO₂(110)", "family": "junctions of semiconductors and insulators", "design": {"substrate": "CeO2", "film": "Ga2AsP", "fit": 1}, "method": "One abrupt interface between two stoichiometric slabs in vacuum, at 0 K, with the film strained to the substrate. Indices are on the axes of each space group's standard setting. Each crystal was relaxed beforehand in r²SCAN+rVV10 in VASP. The learned potential PET-MAD ranked its faces and endings, and with D3 chose the arrangement, and but for magnetic metals and some other magnets set the film's thinning and inner displacements and each slab's far face, which DFT holds as they are. r²SCAN+rVV10 in our DFT code (PAW, 480 eV, dipole correction) relaxed up to 6 Å on each side of the interface, and the same atoms of each slab alone, for up to three pairs of endings. The values are those of the pair with the highest work of separation less the cost of its two cuts, which is the potential's less what the bare slabs gain in DFT. Band edges are those of the unstrained bulk crystals in HSE06, plus any spin–orbit shift from r²SCAN in VASP, lined up by the atoms' potentials in each slab's middle, and followed to the interface along any field there.", "check_against_measurements": {"summary": "The valence offsets were compared with published measurements on 103 pairs, whatever face was measured, and the conduction offsets on 40, many of them derived from measured gaps. They were 0.91 and 0.93 eV off (root mean square). Half of the valence offsets were within 0.38 eV, but 19 missed by over 1 eV, and the worst by 3.9 eV. Sorted afterwards, those with a face that is said to be made neutral by a partly filled plane, or with a warning of a field, did no better than predicting no change, and those with a gap of over 6 eV were about 1.2 eV off. The work and the dipole are unchecked. About a fifth of the library was added after this comparison: most of its magnets, ordered alloys and semimetals, every crystal of over 24 atoms, and those with Pr, Nd or a noble gas.", "properties": {"valence offset": {"bar": "missed, with a mean error in a change of 0.92 eV, against a bar of 0.35 and 1.76 for predicting no change", "least_change_taken_as_resolved": "0.95 eV"}, "conduction offset": {"bar": "missed, with a mean error in a change of 0.70 eV, against a bar of 0.35 and 1.42 for predicting no change", "least_change_taken_as_resolved": "0.95 eV"}}}, "warnings": ["Under this face, Ga₂AsP's ordered cell has planes with unlike shares of As and P, where a random alloy's are alike. So its bare levels and the values belong to this ordering and ending, and needn't be the alloy's.", "Ga₂AsP is a small ordered cell, which stands for a crystal whose mixed atoms are usually disordered. Its gap and band edges may differ from a random one's by a few tenths of an eV.", "Nothing tests how far the two crystals would react in time, or whether this interface could be grown. Other faces, endings or oxygen contents can give very different values."], "substrate": {"formula": "CeO2", "space_group": "Fm-3m", "lattice_lengths_A": [5.422, 5.422, 5.422], "face": "(110)", "cells_in_the_ending": 1, "outer_planes_before_relaxing": "CeO₂, CeO₂ at 1.9 Å", "on_the_relaxed_bare_face": "each element's outermost atom lies at a depth of 0.0 Å for O and 0.1 Å for Ce", "hse06_gap_eV": 3.48, "r2scan_rvv10_gap_without_spin_orbit_coupling_eV": 2.23, "spin_orbit_coupling_included": true, "bare_ionisation_energy_eV": 6.04, "bare_electron_affinity_eV": 2.57}, "film": {"formula": "Ga2AsP", "space_group": "P-4m2", "lattice_lengths_A": [3.912, 3.912, 5.561], "face": "(100)", "cells_in_the_ending": 1, "outer_planes_before_relaxing": "GaP, GaAs at 2.0 Å", "on_the_relaxed_bare_face": "each element's outermost atom lies at a depth of 0.0 Å for P, 0.6 Å for Ga and 2.2 Å for As", "note": "The lattice lengths are the unstrained crystal's, and the bare levels the strained film's.", "hse06_gap_eV": 1.76, "r2scan_rvv10_gap_without_spin_orbit_coupling_eV": 1.45, "spin_orbit_coupling_included": true, "bare_ionisation_energy_eV": 5.34, "bare_electron_affinity_eV": 3.58}, "fit": "1 cell of Ga₂AsP(100) on 1 of CeO₂(110), with [010] along [1-10], in 20.8 Å² and 54 atoms; the film is strained by −2.0% and −2.5% in the plane and +1.4% along its normal", "values": {"valence_offset_eV": 2.61, "conduction_offset_eV": 0.89, "work_of_separation_J_per_m2": 1.53, "shortest_distance_across_A": 1.9, "interface_dipole_eV": 1.9, "alignment": "staggered (type II), with the lower conduction edge in CeO₂ and the higher valence edge in Ga₂AsP"}, "standard_errors": {}, "definitions": {"valence_offset_eV": "The film's valence edge less the substrate's.", "conduction_offset_eV": "The film's conduction edge less the substrate's.", "work_of_separation_J_per_m2": "The energy to part the interface into two relaxed slabs, with the film still strained.", "shortest_distance_across_A": "The shortest distance between an atom of the substrate and one of the film.", "interface_dipole_eV": "How far joining raises the film's levels against the substrate's, from where a common vacuum level puts them."}, "search": ["the learned potential PET-MAD, with D3's dispersion, relaxed 32 placings of 2 pairs of endings, and has a work of separation of 1.71 J/m² for this one", "CeO₂ ends, before relaxing and in one cell of its face, in CeO₂, CeO₂ at 1.9 Å", "Ga₂AsP ends, before relaxing and in one cell of its face, in GaP, GaAs at 2.0 Å", "Ga₂AsP's indices are on its ordered cell's axes, and its (100) is the (110) face of its parent zincblende"], "other_endings": ["in the same DFT with Ga₂AsP ending in GaAs, GaP at 2.0 Å, which ranks 0.29 J/m² behind: valence offset +2.62 eV, conduction offset +0.90 eV, dipole +1.91 eV and work of separation 1.23 J/m², with a bare ionisation energy of 5.33 eV for Ga₂AsP and Ga–O nearest across (its joined cell's furthest atom, of O, moved 0.67 Å)"], "bonding": "shortest distance across 1.90 Å (Ga–O, the film's atom first); contacts within 1.17 times their covalent radii and 0.7 Å of both atoms' shortest: Ga–O 4.8 per nm² at 1.90 Å, P–Ce 4.8 per nm² at 2.93 Å", "structure": {"cell_A": [[3.834, 0.0, 0.0], [0.0, 5.422, 0.0], [0.0, 0.0, 56.0]], "symbols": "Ce O O Ce O O Ce O O Ce O O Ce O O Ce O O Ce O O Ce O O Ce O O Ce O O Ga As Ga P Ga As Ga P Ga As Ga P Ga As Ga P Ga As Ga P Ga As Ga P", "substrate_atoms": 30, "positions_from_the_learned_potential_A": [[1.92, 2.71, 7.41], [3.83, 3.99, 7.29], [0.0, 1.42, 7.28], [0.0, 5.42, 9.05], [1.92, 1.36, 9.16], [1.92, 4.06, 9.16], [1.92, 2.71, 11.12], [3.83, 4.06, 11.08], [0.0, 1.35, 11.08], [3.83, 0.0, 12.98], [1.92, 1.36, 12.98], [1.92, 4.07, 12.98], [1.92, 2.71, 14.9], [3.83, 4.07, 14.9], [0.0, 1.36, 14.9], [0.0, 0.0, 16.82], [1.92, 1.36, 16.82], [1.92, 4.07, 16.82], [1.92, 2.71, 18.74], [0.0, 4.07, 18.74], [3.83, 1.36, 18.74], [3.83, 0.01, 20.61], [1.92, 1.36, 20.65], [1.92, 4.06, 20.68], [1.92, 2.69, 22.58], [3.83, 4.12, 22.69], [0.0, 1.4, 22.5], [0.0, 0.09, 24.41], [1.92, 1.27, 24.25], [1.92, 4.14, 24.9], [0.0, 0.32, 47.96], [1.92, 4.55, 48.72], [1.93, 3.37, 46.55], [0.01, 2.03, 46.38], [0.01, 0.73, 44.41], [1.93, 4.71, 44.48], [1.93, 3.37, 42.46], [0.01, 2.03, 42.46], [0.01, 0.75, 40.48], [1.93, 4.74, 40.48], [1.93, 3.37, 38.5], [0.01, 2.03, 38.49], [0.01, 0.75, 36.51], [1.93, 4.74, 36.51], [1.93, 3.37, 34.53], [0.01, 2.03, 34.53], [0.01, 0.75, 32.54], [1.93, 4.74, 32.54], [1.93, 3.39, 30.51], [0.01, 2.05, 30.61], [0.01, 0.75, 28.66], [1.92, 4.74, 28.51], [1.92, 3.21, 26.53], [0.01, 1.95, 26.7]], "relaxed_positions_A": [[1.92, 2.71, 7.41], [3.83, 3.99, 7.29], [0.0, 1.42, 7.28], [0.0, 5.42, 9.05], [1.92, 1.36, 9.16], [1.92, 4.06, 9.16], [1.92, 2.71, 11.12], [3.83, 4.06, 11.08], [0.0, 1.35, 11.08], [3.83, 0.0, 12.98], [1.92, 1.36, 12.98], [1.92, 4.07, 12.98], [1.92, 2.71, 14.9], [3.83, 4.07, 14.9], [0.0, 1.36, 14.9], [0.0, 0.0, 16.82], [1.92, 1.36, 16.82], [1.92, 4.07, 16.82], [1.92, 2.71, 18.74], [0.0, 4.07, 18.74], [3.83, 1.36, 18.74], [3.83, 0.01, 20.64], [1.92, 1.35, 20.64], [1.92, 4.07, 20.68], [1.92, 2.7, 22.59], [3.83, 4.11, 22.67], [0.0, 1.41, 22.5], [0.0, 0.09, 24.41], [1.92, 1.27, 24.25], [1.92, 4.12, 24.86], [-0.0, 0.3, 47.98], [1.92, 4.53, 48.73], [1.92, 3.35, 46.56], [0.0, 2.01, 46.4], [0.01, 0.71, 44.43], [1.92, 4.69, 44.5], [1.92, 3.35, 42.48], [0.01, 2.01, 42.48], [0.0, 0.73, 40.49], [1.92, 4.72, 40.5], [1.92, 3.35, 38.51], [0.01, 2.01, 38.51], [0.0, 0.73, 36.53], [1.92, 4.72, 36.53], [1.92, 3.35, 34.54], [0.01, 2.01, 34.54], [0.0, 0.73, 32.56], [1.92, 4.72, 32.56], [1.92, 3.36, 30.54], [0.0, 2.02, 30.61], [0.0, 0.73, 28.66], [1.92, 4.71, 28.52], [1.92, 3.21, 26.53], [0.0, 1.94, 26.68]], "largest_force_eV_per_A": 0.018}, "run_times": ["structure search with the learned potential PET-MAD and D3 (54 atoms): 112 s on 16 vCPUs (AMD EPYC).", "r²SCAN+rVV10 potentials and edges of a bulk crystal in our DFT code (3 atoms): 14 s on 16 vCPUs (AMD EPYC).", "HSE06 band edges of a bulk crystal in our DFT code (3 atoms): 74 s on 16 vCPUs (AMD EPYC).", "r²SCAN+rVV10 potentials and edges of a bulk crystal in our DFT code (4 atoms): 7 s on 16 vCPUs (Intel Xeon).", "HSE06 band edges of a bulk crystal in our DFT code (4 atoms): 6 s on 16 vCPUs (AMD EPYC).", "r²SCAN+rVV10 relaxation of a slab in our DFT code, 3 runs (30 to 54 atoms): 128 to 891 s each on 16 vCPUs (AMD EPYC).", "r²SCAN+rVV10 single point of a slab in our DFT code, 3 runs (30 to 54 atoms): 54 to 340 s each on 16 vCPUs (AMD EPYC).", "r²SCAN+rVV10 relaxation of a slab in our DFT code, 2 runs (24 atoms): 23 to 39 s each on 16 vCPUs (AMD EPYC).", "r²SCAN+rVV10 single point of a slab in our DFT code, 2 runs (24 atoms): 26 to 27 s each on 16 vCPUs (Intel Xeon)."]}